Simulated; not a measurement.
{"property": "segregation of a dopant, solute or vacancy to a planar fault", "host": "TaSi2", "host_structure": "C40", "fault": "stacking fault on (0 0 0 1), with a shift of 1/6[2 -1 -1 0]", "guest": "Mo on a site of Ta", "series": ["Guests on sites of Ta at the stacking fault on (0 0 0 1), with a shift of 1/6[2 -1 -1 0] in C40 TaSi2"], "definition": "A segregation energy is that of the cell with the guest at a site, less that with it at the reference, 12.1 Å from the fault's middle. A negative one means that the fault binds the guest.", "method": "r²SCAN, with plane waves and PAW, in a fixed periodic cell of 144 sites, in which the faults lie 26 Å apart and the guest 9.6 Å from its images. The learned potential PET-MAD, which knows no charge, relaxed 15 starts, with the guest or its neighbours pushed off each site. r²SCAN relaxed every atom, from each ideal site, keeping each start's symmetry. The plane waves faded out smoothly about a cutoff of 450 eV, with Gaussian smearing of 0.2 eV, and energies are taken to zero width. It was relaxed on 3×3×1 k-points, and its energy is on 8×8×2. The DFT code's search for lower electronic states ran on each final structure, on the coarser mesh, and included magnetic ones. PBEsol and RPBE repeated the main sites as single points on r²SCAN's structures, at 300 and 300 eV. The structures were scaled by 0.998 for PBEsol and 1.011 for RPBE, which brings the pure host to that functional's own volume. There is no spin–orbit coupling, and no vibration or temperature. Neighbours are listed out to 3.11 Å, or to 1.22 times the nearest one's distance if that is more.", "known_errors": "These segregation energies haven't been checked against measurements. Wider or longer cells, or denser k-meshes, moved the energies of ten substitutional solutes in nonmagnetic elemental metals by 0.005 eV (5%) on average, and at most by 0.02. Larger cells weren't tried in compounds. A search with three times the starts and no symmetry changed one of 13 cases drawn at random, none of them an interstitial, by over 0.01 eV. That was Ni in TiN, by 0.06, which can leave its site in several directions. A metal's expansion is an estimate, corrected by the finer mesh's stress and a guessed stiffness, and can differ by 0.05 Å from its relaxed structure's.", "segregation_energy_on_the_site_nearest_the_fault's_middle_eV": {"r2SCAN": 0.027, "PBEsol": 0.028, "RPBE": 0.044}, "agreement": "The methods agree on the sign. They span 0.017, or 52% of their mean size.", "lowest_site_near_the_fault": {"height_ang": -1.16, "segregation_energy_eV": {"r2SCAN": -0.047, "PBEsol": -0.049, "RPBE": -0.043}}, "sites": [{"height_ang": 1.11, "segregation_energy_eV": {"r2SCAN": 0.027, "PBEsol": 0.028, "RPBE": 0.044}, "r2SCAN": {"without_the_guest": {"neighbours_ang": "4 Si at 2.636, 4 Si at 2.745, 2 Si at 2.783", "bader_charge_e": 0.92}, "neighbours_ang": "4 Si at 2.611, 4 Si at 2.738, 2 Si at 2.764", "move_off_the_site_ang": 0.01, "bader_charge_e": 0.27, "segregation_on_the_coarser_mesh_eV": 0.021}}, {"height_ang": -1.16, "segregation_energy_eV": {"r2SCAN": -0.047, "PBEsol": -0.049, "RPBE": -0.043}, "r2SCAN": {"without_the_guest": {"neighbours_ang": "2 Si at 2.582, 2 Si at 2.677, 2 Si at 2.698, 2 Si at 2.718, 2 Si at 2.861", "bader_charge_e": 0.93}, "neighbours_ang": "2 Si at 2.542, 2 Si at 2.654, 2 Si at 2.686, 2 Si at 2.701, 1 Si at 2.845, 1 Si at 2.851", "move_off_the_site_ang": 0.01, "bader_charge_e": 0.27, "segregation_on_the_coarser_mesh_eV": -0.08}}, {"height_ang": -3.3, "segregation_energy_eV": {"r2SCAN": 0.05}, "r2SCAN": {"without_the_guest": {"neighbours_ang": "2 Si at 2.615, 2 Si at 2.623, 4 Si at 2.713, 2 Si at 2.849", "bader_charge_e": 0.95}, "neighbours_ang": "2 Si at 2.582, 2 Si at 2.598, 2 Si at 2.696, 2 Si at 2.700, 2 Si at 2.833", "move_off_the_site_ang": 0.01, "bader_charge_e": 0.29, "segregation_on_the_coarser_mesh_eV": 0.025}}, {"height_ang": -12.06, "segregation_energy_eV": {"r2SCAN": -0.002}, "r2SCAN": {"without_the_guest": {"neighbours_ang": "4 Si at 2.604, 4 Si at 2.724, 2 Si at 2.825", "bader_charge_e": 0.94}, "neighbours_ang": "4 Si at 2.576, 4 Si at 2.708, 2 Si at 2.806", "move_off_the_site_ang": 0.0, "bader_charge_e": 0.27, "segregation_on_the_coarser_mesh_eV": -0.015}}, {"height_ang": 12.11, "role": "the reference", "stands_at_eV": 0.0, "r2SCAN": {"without_the_guest": {"neighbours_ang": "4 Si at 2.604, 4 Si at 2.724, 2 Si at 2.825", "bader_charge_e": 0.94}, "neighbours_ang": "4 Si at 2.577, 4 Si at 2.708, 2 Si at 2.805", "move_off_the_site_ang": 0.0, "bader_charge_e": 0.28}}], "change_in_the_fault's_energy_for_each_percent_of_those_sites_mJ_per_m2": {"about": "It's an estimate for dilute guests spread at random, with no segregation. One part sums the energies on the 3 atomic planes of Ta nearest the fault, and is uncertain by about 0.1, from the reference alone. The other is from the fault's own stress, as each per cent changes the lattice by −0.024%, taken as alike along all axes.", "r2SCAN": -1.0, "its_parts": {"from_the_sites": 0.2, "from_the_lattice": -1.2}}, "relaxation_volume_at_the_reference_from_the_cell's_pressure_r2SCAN_ang3": -3.1, "clean_fault_r2SCAN": {"energy_mJ_per_m2": 368, "expansion_along_the_normal_ang": 0.12, "volume_for_each_site_ang3": 14.46}, "perfect_crystal_r2SCAN": {"space_group": "P6_222 (180)", "unstrained_cell_to_which_the_indices_refer": {"a_ang": 4.776, "b_ang": 4.776, "c_ang": 6.558, "alpha": 90.0, "beta": 90.0, "gamma": 120.0}, "bulk_modulus_at_fixed_shape_and_sites_GPa": 196}, "structures_r2SCAN": {"about": "The atoms are those nearest the guest, in Å from it, with z along the fault's normal.", "cell_ang": [[9.552, 0.0, 0.0], [-4.776, 8.273, 0.0], [-1.194, 2.068, 26.35]], "at_a_height_of_1.11_ang": ["Mo 0.000 0.000 0.000", "Si 1.163 -0.786 -2.201", "Si 1.157 -0.758 2.214", "Si -1.166 0.783 -2.202", "Si -1.157 0.762 2.214", "Si 2.378 -1.355 0.012", "Si 2.378 1.356 0.012", "Si -2.379 -1.356 0.013", "Si -2.380 1.355 0.011", "Si 0.002 -2.764 0.011", "Si -0.004 2.764 0.012", "Ta 1.193 2.077 -2.274", "Ta -1.195 -2.076 2.276", "Ta -1.198 -2.081 -2.274", "Ta 1.197 2.080 2.276", "Si 1.204 -3.335 -2.216", "Si -1.207 3.332 -2.215", "Si 1.218 -3.363 2.226", "Si -1.218 3.367 2.227", "Si 3.586 0.793 -2.218", "Si -3.589 -0.795 -2.218", "Si -3.600 -0.764 2.228", "Si 3.600 0.768 2.228", "Si -0.001 -1.281 -4.422", "Si -0.004 1.282 -4.423", "Si 0.071 -1.408 4.425", "Si -0.071 1.413 4.425", "Ta 3.574 -2.058 -2.266", "Ta -3.579 2.055 -2.267", "Ta 3.578 -2.058 2.272"], "at_the_reference": ["Mo 0.000 0.000 0.000", "Si 0.062 1.389 2.170", "Si -1.171 -0.749 -2.170", "Si -0.061 -1.391 2.170", "Si 1.174 0.747 -2.170", "Si -2.317 -1.400 0.007", "Si 0.055 2.708 -0.006", "Si 2.319 1.400 0.007", "Si -0.053 -2.709 -0.006", "Si -2.429 1.401 0.001", "Si 2.431 -1.403 0.000", "Ta -1.196 2.082 -2.192", "Ta -2.403 -0.006 2.195", "Ta 1.199 -2.085 -2.192", "Ta 2.404 0.004 2.195", "Si 2.325 2.720 2.183", "Si -2.324 -2.722 2.183", "Si 1.196 3.372 -2.184", "Si -1.193 -3.374 -2.184", "Si -2.445 2.716 2.180", "Si -3.575 0.759 -2.180", "Si 2.447 -2.718 2.180", "Si 3.578 -0.761 -2.180", "Si -1.192 -0.760 4.370", "Si 1.193 0.758 4.370", "Si 0.060 1.413 -4.373", "Si -0.056 -1.415 -4.373", "Ta -3.571 -2.059 -2.176", "Ta -0.003 4.122 2.177", "Ta 3.574 2.057 -2.175"]}, "run_times": ["r²SCAN relaxation of the perfect crystal, in the DFT code (9 atoms): 55 s on 8 vCPUs (AMD EPYC).", "a search of a boundary's structures on the learned potential PET-MAD (36 atoms): 29 s on 16 vCPUs (AMD EPYC).", "r²SCAN relaxation of a fault, with single points of it and of the perfect crystal, in the DFT code (36 atoms): 494 s on 16 vCPUs (AMD EPYC).", "a search of a guest's sites and forms on the learned potential PET-MAD (144 atoms): 57 s on 16 vCPUs (AMD EPYC).", "r²SCAN runs of the wide cell without a guest, in the DFT code, 2 runs (144 atoms): 651 to 1,024 s each on 16 vCPUs (Intel Xeon).", "r²SCAN relaxation and single point of a guest at one site, in the DFT code, 5 runs (144 atoms): 766 to 1,735 s each on 32 vCPUs (AMD EPYC, AMD EPYC 9755, Intel Xeon).", "PBEsol search for the perfect crystal's volume, in the DFT code (9 atoms): 19 s on 8 vCPUs (AMD EPYC).", "PBEsol single points on r²SCAN's structures, in the DFT code, 3 runs (144 atoms): 540 to 745 s each on 16 vCPUs (AMD EPYC, Intel Xeon 6975P-C).", "RPBE search for the perfect crystal's volume, in the DFT code (9 atoms): 19 s on 8 vCPUs (AMD EPYC).", "RPBE single points on r²SCAN's structures, in the DFT code, 3 runs (144 atoms): 731 to 1,011 s each on 16 vCPUs (Intel Xeon, Intel Xeon 6975P-C)."]}